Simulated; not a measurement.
{"series": "Pd at the Σ5 (310)[001] symmetric tilt boundary of fcc metals", "what_changes": "the host", "about": "These values are gathered from the members' own records, and the series may have further members that aren't given here. A pair of members is compared in the methods that have both. The methods disagree on it if two put it in opposite orders, each by more than any stated margin, and it's otherwise too close to tell if one is within that margin. Signs are counted likewise. A percentage is null where the mean size is within the margin. Agreement between methods doesn't show that they're right.", "quantities": [{"quantity": "segregation energy, in eV: the guest's lowest form at the boundary less its lowest in the bulk, so negative where it's bound", "methods_and_checks": ["r²SCAN relaxations, from a learned potential's search, with the other methods as single points on those structures, scaled to their own lattices. They're at 0 K, with one guest in a small periodic cell. In our tests on 14 cases in metals, twice the area moved the lowest segregation energy by 0.04 eV on average (6% of the mean size, and at most 0.20 eV), and the change in the work of separation by 0.05 eV on average (5% of the mean size, and at most 0.39 eV). Harder searches on other potentials found a form over 0.05 eV lower, in the bulk or at the boundary, in none of 40 random cases, and on the faces in 1 of 40. This sort missed its lab check, of segregation energies in metals. Differences between guests' enthalpies in one metal were off by 0.43 eV, or 139% of their measured size. The median of three of our higher-energy boundaries stood for a polycrystal. Ours is the lowest site's energy at 0 K, while a measurement is made hot, and averages over many sites."], "members": [{"member": "Cu", "r²SCAN": -0.47, "PBEsol": -0.46, "RPBE": -0.34}, {"member": "Ir", "r²SCAN": -0.62, "PBEsol": -0.56, "RPBE": -0.59}], "agreement": {"margin": 0.05, "all methods": {"on_each_member's_sign": {"agree": 2, "disagree": 0}, "on_each_pair's_order": {"agree": 1, "disagree": 0}}, "PBEsol against r²SCAN": {"on_each_member's_sign": {"agree": 2, "disagree": 0}, "on_each_pair's_order": {"agree": 1, "disagree": 0}, "mean_difference": 0.035, "mean_absolute_difference_as_percent_of_the_mean_size": 6.4, "mean_absolute_difference_in_changes_between_members_as_percent_of_their_mean_size": 33.3}, "RPBE against r²SCAN": {"on_each_member's_sign": {"agree": 2, "disagree": 0}, "on_each_pair's_order": {"agree": 1, "disagree": 0}, "mean_difference": 0.08, "mean_absolute_difference_as_percent_of_the_mean_size": 14.7, "mean_absolute_difference_in_changes_between_members_as_percent_of_their_mean_size": 66.7}}}, {"quantity": "change in the ideal work of separation, in eV for each guest, when the boundary is parted into two free faces, with the guest in its lowest form on or just under either face", "methods_and_checks": ["r²SCAN relaxations, from a learned potential's search, with the other methods as single points on those structures, scaled to their own lattices. They're at 0 K, with one guest in a small periodic cell. In our tests on 14 cases in metals, twice the area moved the lowest segregation energy by 0.04 eV on average (6% of the mean size, and at most 0.20 eV), and the change in the work of separation by 0.05 eV on average (5% of the mean size, and at most 0.39 eV). Harder searches on other potentials found a form over 0.05 eV lower, in the bulk or at the boundary, in none of 40 random cases, and on the faces in 1 of 40. This sort passed its lab check, of the sign of a guest's effect on cohesion in metals. Most of those measurements are loose, and the size of the change is unchecked."], "members": [{"member": "Cu", "r²SCAN": 0.35, "PBEsol": 0.38, "RPBE": 0.29}, {"member": "Ir", "r²SCAN": -0.68, "PBEsol": -0.72, "RPBE": -0.69}], "agreement": {"margin": 0.05, "all methods": {"on_each_member's_sign": {"agree": 2, "disagree": 0}, "on_each_pair's_order": {"agree": 1, "disagree": 0}}, "PBEsol against r²SCAN": {"on_each_member's_sign": {"agree": 2, "disagree": 0}, "on_each_pair's_order": {"agree": 1, "disagree": 0}, "mean_difference": -0.005, "mean_absolute_difference_as_percent_of_the_mean_size": 6.8, "mean_absolute_difference_in_changes_between_members_as_percent_of_their_mean_size": 6.8}, "RPBE against r²SCAN": {"on_each_member's_sign": {"agree": 2, "disagree": 0}, "on_each_pair's_order": {"agree": 1, "disagree": 0}, "mean_difference": -0.035, "mean_absolute_difference_as_percent_of_the_mean_size": 6.8, "mean_absolute_difference_in_changes_between_members_as_percent_of_their_mean_size": 4.9}}}]}